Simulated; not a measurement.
{"formula": "MgGa4S7", "space_group": "Pmn2_1", "property": "band gap", "method": {"name": "HSE06, without phonons or spin–orbit coupling, but for the values that name the coupling", "program": "dft", "known_error": "In our tests on 150 semiconductors to which it gave 1 to 4 eV, HSE06 missed the measured gap by 0.3 eV on average, and was up to about 1 eV too narrow in ionic ones."}, "notes": ["Coordinates of k are in the reciprocal axes of the conventional cell."], "structure": {"cell": {"a": 14.984, "b": 6.208, "c": 6.127}, "sites": [["Mg", "2a", 0, 0.0509, 0], ["Ga", "4b", 0.1203, 0.6382, 0.1337], ["Ga", "4b", 0.2461, 0.8497, 0.6443], ["S", "2a", 0, 0.7892, 0.2967], ["S", "4b", 0.1118, 0.757, 0.7839], ["S", "4b", 0.1168, 0.2844, 0.2194], ["S", "4b", 0.2479, 0.7963, 0.2663]], "relaxed_in": "r²SCAN", "starting_structure": "a guess, made by putting other elements into another crystal's structure, and relaxing or resizing it with learned potentials"}, "values": {"band_gap_eV": 3.45, "gap_type": "indirect", "valence_top_at": "zone-boundary point k = (0, 0.5, 0)", "conduction_bottom_at": "Γ", "least_direct_gap_eV": 3.51, "least_direct_gap_at": "Γ", "band_gap_with_spin_orbit_eV": 3.44}, "ground_state": {"method": "r²SCAN", "program": "dft", "energy_above_hull_meV_per_atom": 79, "band_gap_eV": 2.89, "magnetic_order": "none"}, "notes_on_the_results": {"notes": ["The gap with spin–orbit coupling is HSE06's, less the 0.01 eV that the coupling takes from the gap in r²SCAN on this structure."]}, "run_times": {"this_property": ["HSE06 single point with band energies (24 atoms, 18 k-points, bands at 8 k-points): 40 s on 32 vCPUs (AMD EPYC).", "r²SCAN+SOC single point with band energies (24 atoms, 18 k-points, with a search for the band edges over many further k-points): 2.6 min on 16 vCPUs (AMD EPYC).", "Together these used 63 vCPU-minutes.", "Of these, the runs added for a study of the band edges with spin–orbit coupling (methods run: r²SCAN+SOC) used 42 vCPU-minutes.", "A calculation may also rest on runs that weren't added for it."]}}